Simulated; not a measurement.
{"series": "Light impurities in TiN, at Ti vacancies", "what_changes": "the guest", "about": "These values are gathered from the members' own records, and the series may have further members that aren't given here. A pair of members is compared in the methods that have both. The methods disagree on it if two put it in opposite orders, each by more than any stated margin, and it's otherwise too close to tell if one is within that margin. Signs are counted likewise. A percentage is null where the mean size is within the margin. Agreement between methods doesn't show that they're right.", "quantities": [{"quantity": "the static solution energy from the guest's element, with the removed atom going to its own pure element, in eV", "methods_and_checks": ["Calculated in VASP, in an ideal crystal, at r²SCAN's structures, which began from learned potentials' searches. The other methods are single points. We found no sound measurement for this sort of guest and host, so these values are unchecked."], "members": [{"member": "H", "note": "The guest's element is taken as H₂ gas.", "r²SCAN": 3.65, "r²SCAN+rVV10": 3.79, "PBEsol": 3.99, "RPBE": 3.44}, {"member": "He", "note": "The guest's element is taken as He gas.", "r²SCAN": 4.15, "r²SCAN+rVV10": 4.27, "PBEsol": 4.71, "RPBE": 4.11}, {"member": "B", "note": "The guest's element is taken as α-rhombohedral B.", "r²SCAN": 4.47, "r²SCAN+rVV10": 4.6, "PBEsol": 4.48, "RPBE": 3.97}, {"member": "C", "note": "The guest's element is taken as diamond, which is not its standard state. That vacancy isn't a plain one: with the guest a host atom leaves its site.", "r²SCAN": 7.47, "r²SCAN+rVV10": 7.67, "PBEsol": 8.11, "RPBE": 6.99}, {"member": "O", "note": "The guest's element is taken as O₂ gas.", "r²SCAN": 4.24, "r²SCAN+rVV10": 4.33, "PBEsol": 5.0, "RPBE": 4.39}, {"member": "F", "note": "The guest's element is taken as F₂ gas.", "r²SCAN": 3.44, "r²SCAN+rVV10": 3.53, "PBEsol": 4.37, "RPBE": 3.75}, {"member": "P", "note": "The guest's element is taken as P₂ gas, which is not its standard state. Its own record lists a doubt.", "r²SCAN": 5.4, "r²SCAN+rVV10": 5.27, "PBEsol": 4.64, "RPBE": 5.03}, {"member": "S", "note": "The guest's element is taken as S₂ gas, which is not its standard state. Its own record lists a doubt.", "r²SCAN": 7.68, "r²SCAN+rVV10": 7.63, "PBEsol": 7.54, "RPBE": 7.38}, {"member": "Cl", "note": "The guest's element is taken as Cl₂ gas. Its own record lists a doubt.", "r²SCAN": 8.84, "r²SCAN+rVV10": 8.8, "PBEsol": 9.18, "RPBE": 8.79}, {"member": "Ar", "note": "The guest's element is taken as Ar gas. Its own record lists a doubt.", "r²SCAN": 11.24, "r²SCAN+rVV10": 11.22, "PBEsol": 11.61, "RPBE": 11.19}, {"member": "Br", "note": "The guest's element is taken as Br₂ gas, which is not its standard state. Its own record lists a doubt.", "r²SCAN": 10.62, "r²SCAN+rVV10": 10.55, "PBEsol": 10.66, "RPBE": 10.36}, {"member": "I", "note": "The guest's element is taken as I₂ gas, which is not its standard state. Its own record lists a doubt.", "r²SCAN": 13.25, "r²SCAN+rVV10": 13.13, "PBEsol": 12.78, "RPBE": 12.59}], "agreement": {"margin": 0.03, "all methods": {"on_each_member's_sign": {"agree": 12, "disagree": 0}, "on_each_pair's_order": {"agree": 60, "disagree": 6}}, "r²SCAN+rVV10 against r²SCAN": {"on_each_member's_sign": {"agree": 12, "disagree": 0}, "on_each_pair's_order": {"agree": 65, "disagree": 1}, "mean_difference": 0.0283, "mean_absolute_difference_as_percent_of_the_mean_size": 1.4, "mean_absolute_difference_in_changes_between_members_as_percent_of_their_mean_size": 3.4}, "PBEsol against r²SCAN": {"on_each_member's_sign": {"agree": 12, "disagree": 0}, "on_each_pair's_order": {"agree": 60, "disagree": 6}, "mean_difference": 0.218, "mean_absolute_difference_as_percent_of_the_mean_size": 6.3, "mean_absolute_difference_in_changes_between_members_as_percent_of_their_mean_size": 15.2}, "RPBE against r²SCAN": {"on_each_member's_sign": {"agree": 12, "disagree": 0}, "on_each_pair's_order": {"agree": 63, "disagree": 3}, "mean_difference": -0.205, "mean_absolute_difference_as_percent_of_the_mean_size": 4.0, "mean_absolute_difference_in_changes_between_members_as_percent_of_their_mean_size": 8.6}}}, {"quantity": "the static binding energy of an interstitial guest to the vacancy, positive where they attract, in eV", "methods_and_checks": ["Calculated in VASP, in an ideal crystal, at r²SCAN's structures, which began from learned potentials' searches. The other methods are single points. We found no sound measurement for this sort of guest and host, so these values are unchecked."], "members": [{"member": "H", "r²SCAN": 1.84, "r²SCAN+rVV10": 1.86, "PBEsol": 1.91, "RPBE": 1.81}, {"member": "He", "r²SCAN": 3.94, "r²SCAN+rVV10": 4.02, "PBEsol": 3.94, "RPBE": 3.78}, {"member": "B", "r²SCAN": 3.93, "r²SCAN+rVV10": 4.05, "PBEsol": 3.9, "RPBE": 3.53}, {"member": "C", "note": "That vacancy isn't a plain one: with the guest a host atom leaves its site.", "r²SCAN": 1.2, "r²SCAN+rVV10": 1.27, "PBEsol": 1.29, "RPBE": 1.1}, {"member": "O", "r²SCAN": 0.79, "r²SCAN+rVV10": 0.84, "PBEsol": 0.88, "RPBE": 0.75}, {"member": "F", "r²SCAN": 1.94, "r²SCAN+rVV10": 2.02, "PBEsol": 2.04, "RPBE": 1.81}, {"member": "P", "note": "Its own record lists a doubt.", "r²SCAN": 5.09, "r²SCAN+rVV10": 5.36, "PBEsol": 6.22, "RPBE": 4.88}, {"member": "S", "note": "Its own record lists a doubt.", "r²SCAN+rVV10": 2.28, "PBEsol": 2.58, "RPBE": 1.92}, {"member": "Cl", "note": "Its own record lists a doubt.", "r²SCAN": 2.65, "r²SCAN+rVV10": 2.83, "PBEsol": 2.68, "RPBE": 2.21}, {"member": "Ar", "note": "Its own record lists a doubt.", "r²SCAN": 6.59, "r²SCAN+rVV10": 6.79, "PBEsol": 6.22, "RPBE": 5.84}, {"member": "Br", "note": "Its own record lists a doubt.", "r²SCAN+rVV10": 3.46, "PBEsol": 3.45, "RPBE": 2.85}, {"member": "I", "note": "Its own record lists a doubt.", "r²SCAN+rVV10": 5.04, "PBEsol": 5.1, "RPBE": 4.32}]}]}